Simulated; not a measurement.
{"material": "Pm-3m RuAl(110) on F-43m CdS(110)", "family": "metals on semiconductors and insulators", "design": {"substrate": "CdS F-43m", "film": "RuAl", "fit": 1}, "method": "One abrupt interface between two stoichiometric slabs in vacuum, at 0 K, with the film strained to the substrate. Indices are on the axes of each space group's standard setting. Each crystal was relaxed beforehand in r²SCAN+rVV10 in VASP. The learned potential PET-MAD ranked its faces and endings, and with D3 chose the arrangement, and but for magnetic metals and some other magnets set the film's thinning and inner displacements and each slab's far face, which DFT holds as they are. r²SCAN+rVV10 in our DFT code (PAW, 480 eV, dipole correction) relaxed up to 6 Å on each side of the interface, and the same atoms of each slab alone, for up to three pairs of endings. The values are those of the pair with the highest work of separation less the cost of its two cuts, which is the potential's less what the bare slabs gain in DFT. Band edges are those of the unstrained bulk crystals in HSE06, plus any spin–orbit shift from r²SCAN in VASP, lined up by the atoms' potentials in each slab's middle, and followed to the interface along any field there.", "check_against_measurements": {"summary": "The barriers were compared with published measurements on 249 pairs, whatever face was measured and with a pair's two barriers related by its measured gap, and were 0.45 eV off for electrons and 0.53 for holes (root mean square), with the largest misses on wide gaps. Their differences between two substrates under one metal beat predicting none, though for electrons only narrowly without the gaps of over 5 eV, but those between two metals on one substrate didn't: they were 0.44 eV off against 0.38, though 70% of those measured at 0.2 eV or more had the right sign. The works were compared with those of 62 pairs, mostly from liquid drops on ceramics or glass and then raised by 28% (the median by which the solid metals' calculated surface energies exceed their liquids' measured surface tensions), and were 0.76 J/m² too high on average, most of all on nitrides, SiC and diamond, and their differences were worse than predicting none (1.04 against 0.54 J/m²). The dipole is unchecked. Where two metals' barriers were calculated to differ by 0.65 eV or more, the measured difference was typically a third of that, so a ranking of metals is the calculation's, and may not hold in real contacts. The 25 electron barriers that were calculated at 0.6 eV or less, with 1.5 eV or more for holes, were 0.5 eV too low on average. About a fifth of the library was added after this comparison: most of its magnets, ordered alloys and semimetals, every crystal of over 24 atoms, and those with Pr, Nd or a noble gas. Eleven electron barriers with those metals, seven of them Cr's, were then 0.77 eV off, or 0.43 without Cr on BN, which was 2.2 eV too low. Three more were stopped unfinished.", "properties": {"electron barrier": {"bar": "missed, with an error in a change of substrate of 0.63 eV, against a bar of 0.40 and 1.31 for predicting no change", "least_change_taken_as_resolved": "0.65 eV"}, "hole barrier": {"bar": "missed, with an error in a change of substrate of 0.80 eV, against a bar of 0.40 and 1.71 for predicting no change", "least_change_taken_as_resolved": "0.8 eV"}}, "failed": {"a barrier's change between two metals on one substrate": "an error of 0.44 eV, against a bar of 0.40 and 0.38 for predicting no change", "work of separation": "an error in a change of 1.04 J/m², against a bar of 0.45 and 0.54 for predicting no change"}}, "known_limit": "Against measurements of liquid metals on crystals with a gap, this method's works of separation did worse than predicting no change. They are those of ideal, clean faces, and can be many times the measured ones, above all on diamond, SiC and nitrides. Our DFT code often warns that a k-mesh, which is shifted off Γ, lacks the crystal's symmetry. For 107 bulk crystals with that warning, the HSE06 gaps were within 0.1 eV of VASP's. Its effect on the slabs is untested.", "warnings": ["Nothing tests how far the two crystals would react in time, or whether this interface could be grown. Other faces, endings or oxygen contents can give very different values."], "caution": "Some of these results are doubtful; see the notes after them.", "substrate": {"formula": "CdS", "space_group": "F-43m", "lattice_lengths_A": [5.862, 5.862, 5.862], "face": "(110)", "cells_in_the_ending": 1, "outer_planes_before_relaxing": "CdS, CdS at 2.1 Å", "on_the_relaxed_bare_face": "each element's outermost atom lies at a depth of 0.0 Å for S and 0.7 Å for Cd", "hse06_gap_eV": 2.11, "r2scan_rvv10_gap_without_spin_orbit_coupling_eV": 1.5, "spin_orbit_coupling_included": true, "bare_ionisation_energy_eV": 6.69, "bare_electron_affinity_eV": 4.58}, "film": {"formula": "RuAl", "space_group": "Pm-3m", "lattice_lengths_A": [2.979, 2.979, 2.979], "face": "(110)", "cells_in_the_ending": 1, "outer_planes_before_relaxing": "RuAl, RuAl at 2.1 Å", "on_the_relaxed_bare_face": "each element's outermost atom lies at a depth of 0.0 Å for Ru and 0.0 Å for Al", "note": "The lattice lengths are the unstrained crystal's, and the bare levels the strained film's.", "bare_work_function_eV": 4.85}, "fit": "2 cells of RuAl(110) on 1 of CdS(110), with [1-10] along [1-10], in 24.3 Å² and 46 atoms; the film is strained by −1.6% and −1.6% in the plane and +1.3% along its normal", "values": {"electron_barrier_eV": -0.04, "hole_barrier_eV": 2.15, "work_of_separation_J_per_m2": 1.82, "shortest_distance_across_A": 2.34, "interface_dipole_eV": 0.3}, "standard_errors": {"electron_barrier_eV": 0.2, "hole_barrier_eV": 0.2, "interface_dipole_eV": 0.2}, "definitions": {"electron_barrier_eV": "The substrate's conduction edge less the Fermi level.", "hole_barrier_eV": "The Fermi level less the substrate's valence edge.", "work_of_separation_J_per_m2": "The energy to part the interface into two relaxed slabs, with the film still strained.", "shortest_distance_across_A": "The shortest distance between an atom of the substrate and one of the film.", "interface_dipole_eV": "How far joining raises the film's levels against the substrate's, from where a common vacuum level puts them.", "standard_errors": "Rough allowances for tied endings, a field in a slab, charge in r²SCAN's bands or a semimetal's gap on the k-mesh. They aren't statistical, and leave out the method's own error."}, "search": ["the learned potential PET-MAD, with D3's dispersion, relaxed 32 placings, and has a work of separation of 1.95 J/m² for this one", "CdS ends, before relaxing and in one cell of its face, in CdS, CdS at 2.1 Å", "RuAl ends, before relaxing and in one cell of its face, in RuAl, RuAl at 2.1 Å"], "other_endings": [], "bonding": "shortest distance across 2.34 Å (Ru–S, the film's atom first); contacts within 1.17 times their covalent radii and 0.7 Å of both atoms' shortest: Ru–S 8.2 per nm² at 2.34–2.35 Å, Ru–Cd 8.2 per nm² at 2.65–2.74 Å, Al–Cd 4.1 per nm² at 2.86 Å", "structure": {"cell_A": [[4.145, 0.0, 0.0], [0.0, 5.862, 0.0], [0.0, 0.0, 48.0]], "symbols": "Cd S Cd S Cd S Cd S Cd S Cd S Cd S Cd S Cd S Cd S Cd S Ru Al Ru Al Ru Al Ru Al Ru Al Ru Al Ru Al Ru Al Ru Al Ru Al Ru Al Ru Al", "substrate_atoms": 22, "positions_from_the_learned_potential_A": [[0.01, 0.44, 7.79], [2.08, 1.59, 7.15], [2.08, 2.96, 9.24], [0.01, 4.42, 9.41], [0.0, 0.05, 11.48], [2.08, 1.51, 11.38], [2.07, 2.93, 13.49], [0.0, 4.4, 13.49], [0.0, 0.0, 15.56], [2.07, 1.47, 15.56], [2.07, 2.93, 17.63], [0.0, 4.4, 17.63], [0.0, 0.0, 19.71], [2.07, 1.47, 19.71], [2.07, 2.93, 21.78], [0.0, 4.4, 21.78], [4.13, 0.03, 23.79], [2.06, 1.48, 23.88], [2.11, 2.91, 25.92], [0.04, 4.4, 25.83], [3.42, 5.29, 27.98], [2.15, 2.28, 28.43], [0.74, 0.81, 40.85], [2.81, 2.28, 40.82], [2.81, 0.81, 38.72], [0.74, 2.28, 38.75], [0.74, 0.81, 36.63], [2.81, 2.28, 36.61], [2.81, 0.81, 34.5], [0.74, 2.28, 34.51], [0.73, 0.82, 32.39], [2.8, 2.28, 32.36], [2.81, 0.83, 30.16], [0.69, 2.27, 30.31], [0.74, 3.74, 40.85], [2.81, 5.21, 40.82], [2.81, 3.74, 38.72], [0.74, 5.21, 38.75], [0.74, 3.74, 36.63], [2.81, 5.21, 36.61], [2.81, 3.74, 34.5], [0.74, 5.21, 34.5], [0.73, 3.74, 32.39], [2.81, 5.21, 32.39], [2.8, 3.71, 30.17], [0.75, 5.21, 30.38]], "relaxed_positions_A": [[0.01, 0.44, 7.79], [2.08, 1.59, 7.15], [2.08, 2.96, 9.24], [0.01, 4.42, 9.41], [0.0, 0.05, 11.48], [2.08, 1.51, 11.38], [2.07, 2.93, 13.49], [0.0, 4.4, 13.49], [0.0, 0.0, 15.56], [2.07, 1.47, 15.56], [2.07, 2.93, 17.63], [0.0, 4.4, 17.63], [0.0, 0.0, 19.71], [2.07, 1.47, 19.71], [2.07, 2.93, 21.78], [0.0, 4.4, 21.78], [4.09, 0.05, 23.8], [2.01, 1.48, 23.88], [1.92, 2.8, 26.06], [-0.09, 4.33, 25.76], [3.57, 5.15, 28.01], [3.01, 2.14, 28.31], [0.94, 0.68, 40.92], [3.02, 2.15, 40.89], [3.02, 0.68, 38.79], [0.95, 2.15, 38.82], [0.94, 0.68, 36.7], [3.02, 2.15, 36.68], [3.02, 0.68, 34.55], [0.95, 2.14, 34.57], [0.95, 0.68, 32.46], [3.03, 2.15, 32.4], [3.01, 0.72, 30.17], [0.95, 2.15, 30.44], [0.94, 3.61, 40.92], [3.02, 5.08, 40.89], [3.02, 3.61, 38.79], [0.95, 5.08, 38.82], [0.94, 3.61, 36.7], [3.02, 5.08, 36.68], [3.02, 3.61, 34.55], [0.95, 5.08, 34.58], [0.96, 3.62, 32.46], [3.03, 5.08, 32.41], [3.03, 3.57, 30.17], [0.98, 5.07, 30.42]], "largest_force_eV_per_A": 0.061}, "notes_on_the_results": {"warnings": ["The Fermi level has reached r²SCAN's own conduction band, whose carriers hold it back, so the barriers are less sure. The edges are read just behind the relaxed atoms.", "A negative barrier's size isn't reliable, since the edges were corrected after the charge had settled, and the k-mesh misses the band's extremum. It means that there is little or no barrier, and that the other is about the gap."]}, "run_times": ["structure search with the learned potential PET-MAD and D3 (46 atoms): 106 s on 16 vCPUs (AMD EPYC).", "r²SCAN+rVV10 potentials and edges of a bulk crystal in our DFT code (2 atoms): 13 s on 16 vCPUs (Intel Xeon).", "HSE06 band edges of a bulk crystal in our DFT code (2 atoms): 7 s on 16 vCPUs (Intel Xeon).", "r²SCAN+rVV10 relaxation of a slab in our DFT code, 3 runs (22 to 46 atoms): 25 to 343 s each on 16 vCPUs (AMD EPYC, Intel Xeon).", "r²SCAN+rVV10 single point of a slab in our DFT code, 3 runs (22 to 46 atoms): 24 to 75 s each on 16 vCPUs (AMD EPYC)."]}